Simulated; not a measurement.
{"property": "local vibrational modes of a defect", "host": "Hf₀.₅Zr₀.₅O₂ in hafnia's polar orthorhombic form, with Hf and Zr in alternate (001) planes", "formula": "HfZrO4", "defect": "N on a site of O paired with Y on a site of Hf", "symbol": "N_O–Y_Hf", "charge": "0", "space_group_of_the_host": "Pc", "series": ["Local modes of N on a site of O paired with another defect, in Hf₀.₅Zr₀.₅O₂ in hafnia's polar orthorhombic form, with Hf and Zr in alternate (001) planes", "Local modes of N_O–Y_Hf in Hf₀.₅Zr₀.₅O₂ in hafnia's polar orthorhombic form, with Hf and Zr in alternate (001) planes, by charge", "Local modes of N_O–Y_Hf(0) across hosts"], "method": "Every value is calculated by DFT, and not measured, in the plane-wave PAW program VASP 6.6.1, and is in the meta-GGA r²SCAN unless it's under another method's name. The cell has 96 sites, on the lattice of r²SCAN in our DFT code, with one mean-value k-point, a cutoff of 500 eV and the PAW files Hf_sv_GW, N_GW_new, O_GW_new, Y_sv and Zr_sv_GW. Each run began with a rough one in PBEsol. The form and spin that it starts from were the lowest at this charge in HSE06, in a search of many sites, shapes and spins in our DFT code, on an earlier build, in which this charge is stable for some Fermi levels. That leaves out states whose carrier spreads into the host's bands. Such a search misses a lower form in about 4% of cases. r²SCAN relaxed that start, and moved the light atom (N#1) by ±0.02 Å along three axes. The other force constants began as the perfect supercell's in r²SCAN, with guessed springs for new bonds. Those that a local mode needs were then calculated, by further moves along it, until at least 95% of it lay along calculated moves. That analysis is by our own code. To compare methods, the screened hybrid HSE06 and the GGAs PBEsol and RPBE were each set to relax the defect in that cell, and to move it there along the highest of those modes, up to three (only the highest of a degenerate set), allowing for a small change in their shape. All keep that one lattice. Each method's own would change its values. There is no dispersion term, spin–orbit coupling, temperature or zero-point expansion of the lattice.", "lab_check": "For modes of heavier atoms, r²SCAN passed a check against 45 measured lines in semiconductors, with none in an oxide. It found no mode for one. Its harmonic values of the rest were 2.0% off on average and 9% at worst, and its changes between defects in one host were 8% off, with the right sign in 269 of the 270 that were over 3%. HSE06 was about 2% off, and PBEsol and RPBE 3 to 4% too low. Over both H and heavier atoms, 45 isotope shifts were 4.6% off. Most of the measured lines were read in abstracts, reviews and tables, and no mode in a gap of the host's bands was among them.", "known_error": "In 95 defects in oxides, nitrides and other crystals with wide gaps, a cell of about twice this size changed local modes by 0.5% on average and 2.6% at most, but for one that relaxed otherwise. A 2×2×2 k-mesh changed those of about 120 defects by 0.2% on average and 3% at most. Harder PAW files at 950 eV changed 115 defects' modes by 0.5% on average and 7% at most. Moving every atom changed three defects' by at most 0.2%. A mode near a band's edge can count as local in one cell and not in another, and one can be missed if it's weakly localised, above all in a gap, or if it lies mostly on a displaced neighbour. Under 1,000 cm⁻¹ HSE06's values, which come from its forces, are now and then rough. ", "definitions": "A local mode here lies outside the perfect crystal's phonon bands (over 1% above their top, or in a gap and 2.5% clear of them), and has at least 30% of its kinetic energy on the light atoms and their neighbours. The defect's other atoms may have modes of their own, which are given apart, and only where they were calculated and lie over 2% above the bands. The point group is that of the atoms within about 3 Å of the defect, to 0.05 Å. Modes that it makes degenerate are given as one, at their mean, since the cell's shape and its k-points can split them, and can lower the point group too. Wavenumbers are harmonic unless they're called anharmonic, and are for each element's commonest isotope. Whether a mode shows in infrared absorption or Raman scattering isn't calculated. A light atom's force constants and own wavenumbers are with every other atom held, along its three principal axes, and aren't lines of a spectrum. Its quartiles are those of the wavenumbers among which its kinetic energy along that axis is shared once all atoms move. Inside the host's bands these are rough, since they rest mostly on the perfect crystal's force constants, and are no sharp lines. A small v is a vacancy.", "structure_in_r²SCAN": {"shape": "One N lies 0.57 Å from a 3-fold site of O, with 1 O at 1.53 Å, 2 Zr at 2.13 to 2.14 Å, 1 Y at 2.41 Å and 1 Hf at 2.87 Å. One Y lies on a 7-fold site of Hf, with 7 O at 2.16 to 3.05 Å and 1 N at 2.41 Å. Those two atoms are 2.41 Å apart. Of the host's other atoms, these have drawn apart: Zr–O from 2.16 to 2.92 Å.", "point_group": "C1", "atoms_Å": {"N#1": "0.000 0.000 0.000", "O#2": "1.483 0.376 -0.068", "Zr#3": "-1.345 1.497 0.706", "Zr#4": "1.298 -1.499 0.806", "Y#5": "-1.003 -1.231 -1.810", "Hf#6": "1.543 1.472 -1.924"}, "largest_force_left_eV/Å": 0.007}, "electrons_in_r²SCAN": {"net_spin_μB": 0, "least_gap_within_one_spin_at_the_k_point_eV": 3.44, "energies_of_other_net_spins_above_it_unrelaxed_eV": {"2 μB": 3.0}}, "top_of_the_host's_phonon_bands_in_r²SCAN": "784 cm⁻¹, from the force constants of a perfect cell of 144 sites. Those lack the long-range field of the longest longitudinal optical waves, which may lie higher, or in a gap. Without that field a gap among the optical bands can also close, and a mode in it then isn't listed.", "local_modes": [{"r²SCAN_wavenumber_cm⁻¹": 823, "degeneracy": 1, "lies": "5% above the host's phonon bands, but so near them that the longest longitudinal optical waves, which the cell lacks, may reach it", "motion": "N#1 moves to and fro between O#2 and Zr#3, lengthening one distance as it shortens the other: an asymmetric stretch.", "shares_of_its_kinetic_energy": {"N#1": 0.57, "O#2": 0.3}, "moves_for_a_longest_of_1": {"N#1": "-0.96 0.29 0.02", "O#2": "0.55 0.36 -0.18"}, "changes_of_bonds_with_those_moves": {"N#1–O#2": 1.48, "N#1–Zr#3": -0.86, "N#1–Zr#4": 0.82, "N#1–Y#5": -0.24, "N#1–Hf#6": 0.38}, "isotopes_in_r²SCAN": [{"change": "¹⁵N in place of ¹⁴N at N#1", "wavenumber_cm⁻¹": 808, "shift_cm⁻¹": -15.1}, {"change": "¹⁸O in place of ¹⁶O at O#2", "wavenumber_cm⁻¹": 810, "shift_cm⁻¹": -13.0}], "by_method_cm⁻¹": {"r²SCAN": 823, "HSE06": 886, "PBEsol": 837, "RPBE": 806}, "methods'_range_as_%_of_their_mean": 9.6}], "light_atoms_in_r²SCAN": [{"atom": "N#1", "neighbours_Å": {"O#2": 1.531, "Zr#3": 2.133, "Zr#4": 2.14, "Y#5": 2.408, "Hf#6": 2.872}, "principal_axes": [{"axis": "-0.88 0.47 0.02", "force_constant_eV/Å²": 25.3, "own_wavenumber_cm⁻¹": 701, "quartiles_cm⁻¹": [570, 820, 820]}, {"axis": "0.47 0.87 0.15", "force_constant_eV/Å²": 13.2, "own_wavenumber_cm⁻¹": 506, "quartiles_cm⁻¹": [280, 530, 630]}, {"axis": "-0.05 -0.14 0.99", "force_constant_eV/Å²": 8.97, "own_wavenumber_cm⁻¹": 417, "quartiles_cm⁻¹": [350, 420, 480]}]}], "bonds_by_method_Å": {"N#1–O#2": {"r²SCAN": 1.531, "HSE06": 1.497, "PBEsol": 1.506, "RPBE": 1.539}}, "host_crystal": {"primitive_cell_Å": ["0.0000 5.0511 0.0000", "-0.0077 0.0000 5.0781", "5.2654 0.0000 -0.0080"], "supercell_matrices": {"96 sites": [[0, 0, 2], [1, 2, 0], [-2, 0, 1]]}}, "run_times": ["r²SCAN relaxation, force constants and local modes, in VASP, in the small cell (96 atoms): 2,541 s on 16 vCPUs (Intel Xeon).", "HSE06 relaxation and displacements, in VASP, in the small cell (96 atoms): 6,374 s on 32 vCPUs (AMD EPYC).", "PBEsol relaxation and displacements, in VASP, in the small cell (96 atoms): 793 s on 16 vCPUs (Intel Xeon).", "RPBE relaxation and displacements, in VASP, in the small cell (96 atoms): 791 s on 16 vCPUs (Intel Xeon).", "r²SCAN single point at another spin, in VASP, in the small cell (96 atoms): 266 s on 16 vCPUs (AMD EPYC)."]}